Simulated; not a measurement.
{"formula": "Sr8In3", "space_group": "P-1", "property": "Bader charges", "method": {"name": "r²SCAN, with Bader's analysis of the density", "program": "our DFT code", "known_error": "In our tests on over 100 crystals, our DFT code's and VASP's mean charges of an element differed by 0.01 e in the median, and by about 0.3 e at most, in perchlorates, where our DFT code's match a calculation with all the electrons."}, "notes": ["Sites are numbered by element in the order of the structure's list, and are given only where an element's atoms differ by 0.05 e or more.", "A Bader charge is not an oxidation state: in a salt it's usually smaller, and in an alloy it also counts how the atoms share the space.", "Our own script averages the atoms' charges, and gives any maximum of the density on a bond between two like atoms of a non-metal or metalloid to those atoms.", "Electrons between the atoms, as in an electride, count as an atom's unless the density has a maximum there."], "caution": "The crystal's structure or ground state is in some doubt; see the notes after the results.", "structure": {"cell": {"a": 10.285, "b": 10.329, "c": 10.41, "alpha": 98.99, "beta": 101.01, "gamma": 119.85}, "sites": [["Sr", "2i", 0.0324, 0.7002, 0.1478], ["Sr", "2i", 0.0477, 0.7139, 0.7964], ["Sr", "2i", 0.1713, 0.1208, 0.3888], ["Sr", "2i", 0.2015, 0.4929, 0.6102], ["Sr", "2i", 0.275, 0.1512, 0.8003], ["Sr", "2i", 0.3775, 0.4012, 0.1499], ["Sr", "2i", 0.4178, 0.7665, 0.3955], ["Sr", "2i", 0.4654, 0.0617, 0.1706], ["In", "1a", 0, 0, 0], ["In", "1h", 0.5, 0.5, 0.5], ["In", "2i", 0.1773, 0.8406, 0.5278], ["In", "2i", 0.327, 0.6647, 0]], "relaxed_in": "r²SCAN", "starting_structure": "a guess, made by putting other elements into another crystal's structure, and relaxing or resizing it with learned potentials"}, "values": {"mean_charges_e": {"Sr": 1.12, "In": -2.98}, "charges_of_unlike_sites_e": {"Sr1": 1.14, "Sr2": 1.06, "Sr3": 1.14, "Sr4": 1.15, "Sr5": 1.04, "Sr6": 1.16, "Sr7": 1.15, "Sr8": 1.09, "In1": -2.91, "In2": -3.26, "In3": -2.95, "In4": -2.9}, "mean_basin_volumes_Å3": {"Sr": 27.6, "In": 76.3}}, "ground_state": {"method": "r²SCAN", "program": "our DFT code", "energy_above_hull_meV_per_atom": 2, "magnetic_order": "antiferromagnetic"}, "notes_on_the_results": {"notes": ["The remaining notes are on the crystal's structure and ground state.", "DFT often gives a metal weak moments that the real one lacks, so this one's may not be real."]}, "run_times": {"this_property": ["Our DFT code, r²SCAN single point with Bader charges (44 atoms, 60 k-points, spin-polarised): 21 min on 16 vCPUs (Intel Xeon)."]}}